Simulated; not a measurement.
{"property": "how strain changes a point defect's energies", "host": "monoclinic ZrO2", "formula": "ZrO2", "defect": "Hf on a site of Zr", "symbol": "Hf_Zr", "method": "Plane-wave PAW DFT, in a supercell of 144 sites with one k-point away from Γ, Gaussian smearing of 0.01 eV and no symmetry, at 0 K and without vibrations, dispersion or spin–orbit coupling. Each charge starts from its own lowest site, structure and spin, which a search of many sites, rebonded shapes and random moves had found in r²SCAN and HSE06, without strain and with an older build. HSE06 relaxed the atoms to 0.005 eV/Å without strain, and to 0.01 at each strain of the series. DD-r²SCAN and r²SCAN each moved the atoms again, without strain. Each method has its own lattice and elastic constants, and its cutoff's middle is 510 eV in HSE06, 570 eV in DD-r²SCAN and 570 eV in r²SCAN. DD-r²SCAN is a dielectric-dependent global hybrid on r²SCAN, whose 20.6% of exact exchange is the inverse of r²SCAN's optical permittivity. Each relaxed cell was searched for lower electronic states. A strained one starts from the unstrained structure and magnetic order, so another form may come lower under strain. Dipoles come from the stress less the perfect supercell's, averaged over the defect's own symmetry.", "known_error": "Against measurements, and as a share of their mean size, HSE06 missed the volumes of 12 dopants in Si, Ge, GaAs and diamond by 20% on average, the pressure shifts of 16 levels in Si, Ge, GaAs and InP by 19%, and the traceless dipoles of 6 defects in Si and diamond by 26%, with every clear sign right. Most of those levels' shifts are largely the band's own. No other host was checked, and so no oxide or nitride.", "definitions": "Strain and stress are positive in tension. The conventional cell's a lies along x and its b in the plane of x and y, and tensors are listed as xx, yy, zz, yz, xz and xy. The elastic dipole is minus the formation energy's slope in the strain, with the atoms' chemical potentials fixed. The relaxation volume is that energy's slope in the pressure, where 1 Å³ is 6.24 meV/GPa. It's the crystal's change of volume at a fixed number of sites. An atom's listed neighbours are only its nearest, and may leave out bonds that are over about a tenth longer. Under biaxial strain the crystal is a film on the named plane with a free face, and under uniaxial stress a bar along the named direction with free sides, both by linear elasticity. The values hold only for the printed form and its copies under the host's symmetry. Any form on an unlike site or along an unlike bond wasn't strained, though it can lie close in energy and have slopes of the other sign.", "notes": [], "host_crystal": {"space_group": "P2_1/c", "a_b_c_Å": {"HSE06": [5.15, 5.197, 5.323], "DD-r²SCAN": [5.135, 5.199, 5.305], "r²SCAN": [5.153, 5.225, 5.33]}, "β_in_HSE06_degrees": 99.6, "volume_per_atom_Å3": {"HSE06": 11.71, "DD-r²SCAN": 11.65, "r²SCAN": 11.8}, "bulk_modulus_GPa": {"HSE06": 203, "DD-r²SCAN": 185, "r²SCAN": 176}, "elastic_constants_in_HSE06_GPa": {"C11": 344, "C12": 177, "C13": 107, "C15": 45, "C22": 393, "C23": 170, "C25": -6, "C33": 293, "C35": 1, "C44": 87, "C46": -10, "C55": 92, "C66": 130}, "band_gap_eV": {"HSE06": 5.3, "DD-r²SCAN": 6.02, "r²SCAN": 4.15}, "gap_under_pressure_meV_per_GPa": {"HSE06": -3.6, "DD-r²SCAN": 1.9, "r²SCAN": 0.8}}, "states": [{"charge": 0, "net_spin_μB": 0, "structure_in_HSE06": {"point_group_within_0.1_Å": "1", "in_words": "One Hf has 7 O at 2.05 to 2.25 Å, and lies on a site of Zr, which in the perfect crystal has 7 neighbours at a mean 2.15 Å.", "nearest_atoms_Å": ["Hf 0.00 0.00 0.00", "O -1.21 -1.48 0.74", "O -1.71 1.11 -0.30", "O 0.66 1.48 1.41", "O -0.76 -0.68 -1.88", "O 1.56 -1.11 -0.97", "O 1.10 1.54 -1.21", "O 1.12 -1.04 1.65"]}, "Bader_charges_and_volumes_in_HSE06": "Hf +2.77 e and 9.8 Å³; the perfect host's O -1.36 e and 12.7 Å³; the perfect host's Zr +2.73 e and 9.8 Å³", "elastic_dipole_eV": {"HSE06": [-0.5, -0.8, -0.3, 0.1, -0.1, -0.1], "DD-r²SCAN": [-0.9, -1.1, -0.7, 0.1, -0.1, -0.1], "r²SCAN": [-1.0, -1.3, -0.8, 0.1, -0.1, -0.2]}, "relaxation_volume_Å3": {"HSE06": -0.4, "DD-r²SCAN": -0.7, "r²SCAN": -0.8}, "slopes_of_the_formation_energy": {"meV_per_%_of_biaxial_strain": {"(0 0 1)": {"HSE06": 10, "DD-r²SCAN": 12, "r²SCAN": 14}}, "meV_per_%_of_strain_under_uniaxial_stress": {"[1 0 0]": {"HSE06": 1, "DD-r²SCAN": 3, "r²SCAN": 4}}}}], "agreement_of_the_methods": "Each of the defect's volumes and slopes has 3 methods. Of the 2 that aren't close to zero, they agree on every sign, and their range is a median 45% of the largest size.", "series_in_HSE06": {"hydrostatic_pressure": {"volume_change_%": [-1.5, 0.0, 1.5], "pressure_GPa": [2.91, 0.0, -3.05], "band_gap_eV": [5.294, 5.296, 5.311], "charge_0": {"change_in_formation_energy_meV": [-8, 0, 9], "mean_distance_from_Hf_to_its_7_nearest_O_Å": [2.139, 2.148, 2.158]}}, "biaxial_strain_on_(0 0 1)": {"strain_%": [-2.0, -1.0, 0.0, 1.0, 2.0], "stress_GPa": [-8.19, -4.09, 0.0, 3.97, 7.74], "volume_change_per_unit_strain": 1.05, "band_gap_eV": [5.553, 5.396, 5.296, 5.226, 5.17], "charge_0": {"change_in_formation_energy_meV": [-13, -7, 0, 8, 17], "mean_distance_from_Hf_to_its_7_nearest_O_Å": [2.136, 2.141, 2.148, 2.155, 2.161]}}, "uniaxial_stress_along_[1 0 0]": {"strain_%": [-1.0, 0.0, 1.0], "stress_GPa": [-2.3, 0.0, 2.43], "volume_change_per_unit_strain": 0.47, "band_gap_eV": [5.296, 5.296, 5.285], "charge_0": {"change_in_formation_energy_meV": [-2, 0, 3], "mean_distance_from_Hf_to_its_7_nearest_O_Å": [2.146, 2.148, 2.15]}}}, "run_times": ["HSE06 relaxation and search for lower states of the perfect supercell, in the DFT code (144 atoms): 37 s on one H200.", "HSE06 relaxation and search for lower states, in the DFT code (144 atoms): 2,334 s on 16 vCPUs (AMD EPYC 9755).", "HSE06 relaxations and searches for lower states under strain of the perfect supercell, in the DFT code, 2 runs (144 atoms): 54 to 107 s each on one H100.", "HSE06 relaxations and searches for lower states under strain of the perfect supercell, in the DFT code (144 atoms): 51 s on one H200.", "HSE06 relaxations and searches for lower states under strain, in the DFT code (144 atoms): 19,200 s on 16 vCPUs (Intel Xeon).", "DD-r²SCAN relaxation and search for lower states of the perfect supercell, in the DFT code (144 atoms): 49 s on one H200.", "DD-r²SCAN relaxation and search for lower states, in the DFT code (144 atoms): 45 s on one H100.", "r²SCAN relaxation and search for lower states of the perfect supercell, in the DFT code (144 atoms): 147 s on 8 vCPUs (AMD EPYC).", "r²SCAN relaxation and search for lower states, in the DFT code (144 atoms): 241 s on 8 vCPUs (AMD EPYC)."]}